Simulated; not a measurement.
{"series": "Pairs of Ge on a site of C with a defect on a site of C in diamond, at the charge -1", "what_changes": "the partner", "about": "These values are gathered from the members' own records, and the series may have further members that aren't given here. A pair of members is compared in the methods that have both. The methods disagree on it if two put it in opposite orders, each by more than any stated margin, and it's otherwise too close to tell if one is within that margin. Signs are counted likewise. A percentage is null where the mean size is within the margin. Agreement between methods doesn't show that they're right.", "quantities": [{"quantity": "the relaxation volume with the Fermi level tied to the valence band's edge, in Å³", "methods_and_checks": ["Plane-wave PAW DFT, from supercells' stresses, with each method on its own lattice. Against measurements, and as a share of their mean size, HSE06 missed the volumes of 12 dopants in Si, Ge, GaAs and diamond by 20% on average, the pressure shifts of 16 levels in Si, Ge, GaAs and InP by 19%, and the traceless dipoles of 6 defects in Si and diamond by 26%, with every clear sign right. Most of those levels' shifts are largely the band's own. No other host was checked, and so no oxide or nitride."], "members": [{"member": "Al on a site of C", "note": "In the search this pair lay above its separated parts at every Fermi level, so it isn't bound, and would last only while they can't move.", "HSE06": 20.7, "DD-r²SCAN": 20.8, "r²SCAN": 21.2}, {"member": "B on a site of C", "note": "In the search this pair lay above its separated parts at every Fermi level, so it isn't bound, and would last only while they can't move.", "HSE06": 12.5, "DD-r²SCAN": 12.5, "r²SCAN": 12.7}, {"member": "Be on a site of C", "HSE06": 13.1, "DD-r²SCAN": 13.2, "r²SCAN": 13.4}, {"member": "Mg on a site of C", "HSE06": 18.9, "DD-r²SCAN": 19.0, "r²SCAN": 19.4}, {"member": "N on a site of C", "HSE06": 12.8, "DD-r²SCAN": 12.9, "r²SCAN": 13.1}, {"member": "O on a site of C", "HSE06": 13.9, "DD-r²SCAN": 14.0, "r²SCAN": 14.3}, {"member": "a vacancy of C", "HSE06": 5.4, "DD-r²SCAN": 5.3, "r²SCAN": 5.4}], "agreement": {"margin": 0.7, "all methods": {"on_each_member's_sign": {"agree": 7, "disagree": 0}, "on_each_pair's_order": {"agree": 18, "disagree": 0, "too_close_to_tell": 3}}, "DD-r²SCAN against HSE06": {"on_each_member's_sign": {"agree": 7, "disagree": 0}, "on_each_pair's_order": {"agree": 18, "disagree": 0, "too_close_to_tell": 3}, "mean_difference": 0.0571, "mean_absolute_difference_as_percent_of_the_mean_size": 0.6, "mean_absolute_difference_in_changes_between_members_as_percent_of_their_mean_size": 1.3}, "r²SCAN against HSE06": {"on_each_member's_sign": {"agree": 7, "disagree": 0}, "on_each_pair's_order": {"agree": 18, "disagree": 0, "too_close_to_tell": 3}, "mean_difference": 0.314, "mean_absolute_difference_as_percent_of_the_mean_size": 2.3, "mean_absolute_difference_in_changes_between_members_as_percent_of_their_mean_size": 3.7}}}]}